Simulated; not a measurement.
{"formula": "Ca4AlSi3", "space_group": "Pmm2", "property": "orbital make-up of the electronic states", "method": {"name": "r²SCAN, with Löwdin's projections of the states", "program": "our DFT code", "known_error": "In our tests on 61 crystals, our DFT code and VASP agreed within 0.05 eV on a centre and 1 point on a share nine times in ten, but another choice of orbitals often changes a share by 10 to 60% of itself, and typically moves a centre by 0.1 eV, or by 0.3 for an early metal's d and 0.7 for a metal's p."}, "notes": ["Our DFT code projects the states on free atoms' orbitals, made orthogonal by Löwdin's method, and our own script averages over energy, so counts and shares are approximate.", "A shell's centre is the mean energy of the middle 80% of its filled states, over all its element's atoms, and its marks are the means around their 10% and 90% points. Its count includes its share of the bonds, so a formally empty shell has one too.", "Energies are from the Fermi level, and states are counted down to −17 eV. A shell may have gaps between its marks, so its centre is a mean and needn't be a level. Weight in a distant band can pull a mark far out, and the centre too.", "Densities of states are of both spins, and are converged to about 5%, except beside narrow peaks and in dips. Those at the Fermi level are averaged over about 0.1 eV, so beside a steep edge they take in its tail.", "The rest of the states lies in shells that aren't named, such as most elements' outer s, or in no orbital, as between the atoms. Most metals' empty p shells aren't projected on, so their neighbours' counts and shares take in part of that weight.", "The empty d shell of Ca is projected on for the shares, and not for the counts.", "The d shell of Ca is wide enough to take in part of the neighbours' states, so its weight at the Fermi level can be too high."], "structure": {"cell": {"a": 4.031, "b": 4.534, "c": 10.891}, "sites": [["Ca", "1a", 0, 0, 0], ["Ca", "1b", 0, 0.5, 0.4884], ["Ca", "1c", 0.5, 0, 0.2696], ["Ca", "1d", 0.5, 0.5, 0.7744], ["Al", "1a", 0, 0, 0.6953], ["Si", "1b", 0, 0.5, 0.1995], ["Si", "1c", 0.5, 0, 0.5578], ["Si", "1d", 0.5, 0.5, 0.0681]], "relaxed_in": "r²SCAN", "starting_structure": "a guess, made by putting other elements into a known structure and scaling its cell"}, "values": {"filled_shells": {"Al 3p": {"electrons_per_atom": 2.9, "centre_eV": -1.98, "lower_mark_eV": -6.3, "upper_mark_eV": -0.5}, "Si 3p": {"electrons_per_atom": 3.7, "centre_eV": -2.51, "lower_mark_eV": -5.5, "upper_mark_eV": -0.9}}, "states_at_the_fermi_level_per_eV_per_atom": 0.22, "mean_states_per_eV_per_atom_in_ranges_from_the_fermi_level": {"−1.5 to 0 eV": 0.45, "−0.3 to 0 eV": 0.22, "0 to 0.3 eV": 0.3, "0 to 1.5 eV": 0.52}, "shares_at_the_fermi_level_percent": {"Ca 3d": 49, "Si 3p": 22, "Al 3p": 19, "the rest": 10}, "states_at_the_fermi_level_per_eV_per_atom_of_its_element": {"Ca 3d": 0.22, "Al 3p": 0.33, "Si 3p": 0.13}}, "ground_state": {"method": "r²SCAN", "program": "our DFT code", "energy_above_hull_meV_per_atom": 11, "magnetic_order": "none"}, "notes_on_the_results": {"notes": ["Within 1.5 eV of the Fermi level the density of states, per eV and atom and averaged over about 0.1 eV, is highest (0.76) at the lower end of that range. Within 1.5 eV of the Fermi level it is lowest (0.21) at −0.10 eV."]}, "run_times": {"this_property": ["Our DFT code, r²SCAN single point with density of states, 2 runs (8 atoms, 288 k-points, 1,440-point k-mesh for the density of states): 40 to 43 s each on 16 vCPUs.", "Of these, the runs added for the analysis of the shells (methods run: r²SCAN) used 11 vCPU-minutes.", "Of these, the runs added for the analysis of the Fermi level (methods run: r²SCAN) used 11 vCPU-minutes.", "A calculation may also rest on runs that weren't added for it."]}}